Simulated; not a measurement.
{"series": "A film of a polar (Pca2₁) fluorite-type crystal (111), 6 cation planes thick, at the polar bulk's lattice, between Ru(0001) electrodes, polarised upwards, with one O vacancy in the outermost layer at the bottom face", "what_changes": "the film", "about": "These values are gathered from the members' own records, and the series may have further members that aren't given here. A pair of members is compared in the methods that have both. The methods disagree on it if two put it in opposite orders, each by more than any stated margin, and it's otherwise too close to tell if one is within that margin. Signs are counted likewise. A percentage is null where the mean size is within the margin. Agreement between methods doesn't show that they're right.", "quantities": [{"quantity": "the energy to make the defect, in eV, against half of O₂", "methods_and_checks": ["Each is a shorted, periodic stack at 0 K, relaxed in r²SCAN+rVV10 in VASP from one domain, with interfaces that the learned potential PET-MAD proposed. The other methods are single points on that structure. The electrodes are strained onto the film, by amounts and in cells that can differ between members. An alloy is one ordered arrangement. A stack with an electrode of pure Fe, Co or Ni has collinear spin, and any other has no spin, even if it's magnetic. A defect can trade electrons with the electrodes, and a charged one is then a sheet of charge, which can cost more than a dilute one would. These energies have no measured values to be checked against. Faces of nearly the same energy can have very different barriers, and the search can miss a lower one. Between HfO₂, Hf₀.₅Zr₀.₅O₂ and ZrO₂ on one electrode, beyond the usual shift between those films, 30% of the barriers differed by over 0.25 eV (14% of their mean), and the worst by 2.5 eV, which can reverse the change on switching. So such a difference may come from the face that was found, and not from the film or electrode."], "members": [{"member": "HfO₂", "note": "There is one in 45 Å², and the emptied site is -1.0 Å above the bottom cation plane. Its cell has 45 Å², with an electrode strained by up to 2%.", "r²SCAN+rVV10": 3.88, "PBEsol": 3.53, "LDA": 3.93, "RPBE": 3.19}, {"member": "Hf₀.₅Zr₀.₅O₂", "note": "There is one in 45 Å², and the emptied site is -1.0 Å above the bottom cation plane. Its cell has 45 Å², with an electrode strained by up to 3%.", "r²SCAN+rVV10": 3.84, "PBEsol": 3.5, "LDA": 3.91, "RPBE": 3.14}, {"member": "ZrO₂", "note": "There is one in 46 Å², and the emptied site is -1.0 Å above the bottom cation plane. Its cell has 46 Å², with an electrode strained by up to 3%.", "r²SCAN+rVV10": 3.78, "PBEsol": 3.44, "LDA": 3.85, "RPBE": 3.08}], "agreement": {"margin": 0.05, "all methods": {"on_each_member's_sign": {"agree": 3, "disagree": 0}, "on_each_pair's_order": {"agree": 2, "disagree": 0, "too_close_to_tell": 1}}, "PBEsol against r²SCAN+rVV10": {"on_each_member's_sign": {"agree": 3, "disagree": 0}, "on_each_pair's_order": {"agree": 2, "disagree": 0, "too_close_to_tell": 1}, "mean_difference": -0.343, "mean_absolute_difference_as_percent_of_the_mean_size": 9.0, "mean_absolute_difference_in_changes_between_members_as_percent_of_their_mean_size": 10.0}, "LDA against r²SCAN+rVV10": {"on_each_member's_sign": {"agree": 3, "disagree": 0}, "on_each_pair's_order": {"agree": 2, "disagree": 0, "too_close_to_tell": 1}, "mean_difference": 0.0633, "mean_absolute_difference_as_percent_of_the_mean_size": 1.7, "mean_absolute_difference_in_changes_between_members_as_percent_of_their_mean_size": 20.0}, "RPBE against r²SCAN+rVV10": {"on_each_member's_sign": {"agree": 3, "disagree": 0}, "on_each_pair's_order": {"agree": 2, "disagree": 0, "too_close_to_tell": 1}, "mean_difference": -0.697, "mean_absolute_difference_as_percent_of_the_mean_size": 18.2, "mean_absolute_difference_in_changes_between_members_as_percent_of_their_mean_size": 10.0}}}]}